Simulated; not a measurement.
{"series": "On surfaces of AlF₃, a metal atom takes 2 N₂H₄", "what_changes": "the face or the site", "about": "These values are gathered from the members' own records, and the series may have further members that aren't given here. A pair of members is compared in the methods that have both. The methods disagree on it if two put it in opposite orders, each by more than any stated margin, and it's otherwise too close to tell if one is within that margin. Signs are counted likewise. A percentage is null where the mean size is within the margin. Agreement between methods doesn't show that they're right.", "quantities": [{"quantity": "the energy to take up the last ligand, in eV", "methods_and_checks": ["A model of a step in thermal atomic layer etching. Materials and reagents are varied systematically, so this pair needn't be a known or workable etch. Each value is the energy of its equation's right side less the left, so a large positive one is a very unfavourable step. What isn't in square brackets is a gas. Each gas is the one written molecule, though some would condense or form dimers, as those of Al and Ga do strongly. Plane-wave PAW DFT, with no zero-point terms. Learned potentials proposed the structures, r²SCAN+rVV10 converged them, and any other method is a single point on those. RPBE has no dispersion term, so can put a state that dispersion binds, as it does a large adsorbed molecule, far too high. This sort of step hasn't been checked against measurements on surfaces. With two or more ligands on the atom, one search alone can miss a far lower form. "], "members": [{"member": "α-AlF₃(01-12) at its fivefold site", "note": "[Al with 1 N₂H₄] + N₂H₄ → [Al with 2 N₂H₄]. With 1 N₂H₄, 1 of the surface's own F has gone to a new site, and that state's energy includes this, on which the methods can differ much. With 2 N₂H₄, 1 of the surface's own F has gone to a new site, and that state's energy includes this, on which the methods can differ much. By a learned potential, the surface with 2 N₂H₄ on its Al atom is metastable by about 1.9 eV.", "r²SCAN+rVV10": -0.81, "HSE06-D3(BJ)": -0.62, "rev-vdW-DF2": -0.54, "ωB97M-V": -0.71}, {"member": "α-AlF₃(01-12) at its sixfold site", "note": "[Al with 1 N₂H₄] + N₂H₄ → [Al with 2 N₂H₄]. With 1 N₂H₄, 1 of the surface's own F has gone to a new site, and that state's energy includes this, on which the methods can differ much. With 2 N₂H₄, the Al atom has moved 2.8 Å from its site, and is already partly removed. By a learned potential, the surface with 2 N₂H₄ on its Al atom is metastable by about 1.5 eV.", "r²SCAN+rVV10": -0.78, "HSE06-D3(BJ)": -0.87, "rev-vdW-DF2": -0.86, "RPBE": -0.82, "ωB97M-V": -0.76}, {"member": "α-AlF₃(01-12) with one added AlF₃ unit", "note": "[Al with 1 N₂H₄] + N₂H₄ → [Al with 2 N₂H₄]. With 1 N₂H₄, the Al atom has moved 3.1 Å from its site. By a learned potential, the surface with 2 N₂H₄ on its Al atom is metastable by about 0.4 eV.", "r²SCAN+rVV10": -1.91, "HSE06-D3(BJ)": -1.91, "rev-vdW-DF2": -1.8, "RPBE": -1.41, "ωB97M-V": -1.84}]}, {"quantity": "the energy for the atom to leave with its ligands, in eV", "methods_and_checks": ["A model of a step in thermal atomic layer etching. Materials and reagents are varied systematically, so this pair needn't be a known or workable etch. Each value is the energy of its equation's right side less the left, so a large positive one is a very unfavourable step. What isn't in square brackets is a gas. Each gas is the one written molecule, though some would condense or form dimers, as those of Al and Ga do strongly. Plane-wave PAW DFT, with no zero-point terms. Learned potentials proposed the structures, r²SCAN+rVV10 converged them, and any other method is a single point on those. RPBE has no dispersion term, so can put a state that dispersion binds, as it does a large adsorbed molecule, far too high. This sort of step hasn't been checked against measurements on surfaces. With two or more ligands on the atom, one search alone can miss a far lower form. "], "members": [{"member": "α-AlF₃(01-12) at its fivefold site", "note": "[Al with 2 N₂H₄] → [vacancy] + AlF₃(N₂H₄)₂. With 2 N₂H₄, 1 of the surface's own F has gone to a new site, and that state's energy includes this, on which the methods can differ much. By a learned potential, the surface with 2 N₂H₄ on its Al atom is metastable by about 1.9 eV. In r²SCAN+rVV10 the vacancy can heal by 0.7 eV.", "r²SCAN+rVV10": 6.18, "HSE06-D3(BJ)": 5.49, "rev-vdW-DF2": 5.05, "RPBE": 1.99, "ωB97M-V": 5.93}, {"member": "α-AlF₃(01-12) at its sixfold site", "note": "[Al with 2 N₂H₄] → [vacancy] + AlF₃(N₂H₄)₂. With 2 N₂H₄, the Al atom has moved 2.8 Å from its site, and is already partly removed. By a learned potential, the surface with 2 N₂H₄ on its Al atom is metastable by about 1.5 eV. In r²SCAN+rVV10 the vacancy can heal by 0.8 eV.", "r²SCAN+rVV10": 6.2, "HSE06-D3(BJ)": 5.8, "rev-vdW-DF2": 5.43, "RPBE": 3.5, "ωB97M-V": 6.03}, {"member": "α-AlF₃(01-12) with one added AlF₃ unit", "note": "[Al with 2 N₂H₄] → [vacancy] + AlF₃(N₂H₄)₂. By a learned potential, the surface with 2 N₂H₄ on its Al atom is metastable by about 0.4 eV.", "r²SCAN+rVV10": 4.65, "HSE06-D3(BJ)": 4.31, "rev-vdW-DF2": 4.05, "RPBE": 2.26, "ωB97M-V": 4.48}], "agreement": {"margin": 0.03, "all methods but RPBE": {"on_each_member's_sign": {"agree": 3, "disagree": 0}, "on_each_pair's_order": {"agree": 2, "disagree": 0, "too_close_to_tell": 1}}, "all methods": {"on_each_member's_sign": {"agree": 3, "disagree": 0}, "on_each_pair's_order": {"agree": 1, "disagree": 1, "too_close_to_tell": 1}}, "HSE06-D3(BJ) against r²SCAN+rVV10": {"on_each_member's_sign": {"agree": 3, "disagree": 0}, "on_each_pair's_order": {"agree": 2, "disagree": 0, "too_close_to_tell": 1}, "mean_difference": -0.477, "mean_absolute_difference_as_percent_of_the_mean_size": 8.4, "mean_absolute_difference_in_changes_between_members_as_percent_of_their_mean_size": 22.6}, "rev-vdW-DF2 against r²SCAN+rVV10": {"on_each_member's_sign": {"agree": 3, "disagree": 0}, "on_each_pair's_order": {"agree": 2, "disagree": 0, "too_close_to_tell": 1}, "mean_difference": -0.833, "mean_absolute_difference_as_percent_of_the_mean_size": 14.7, "mean_absolute_difference_in_changes_between_members_as_percent_of_their_mean_size": 34.2}, "ωB97M-V against r²SCAN+rVV10": {"on_each_member's_sign": {"agree": 3, "disagree": 0}, "on_each_pair's_order": {"agree": 2, "disagree": 0, "too_close_to_tell": 1}, "mean_difference": -0.197, "mean_absolute_difference_as_percent_of_the_mean_size": 3.5, "mean_absolute_difference_in_changes_between_members_as_percent_of_their_mean_size": 5.2}, "RPBE against r²SCAN+rVV10": {"on_each_member's_sign": {"agree": 3, "disagree": 0}, "on_each_pair's_order": {"agree": 1, "disagree": 1, "too_close_to_tell": 1}, "mean_difference": -3.09, "mean_absolute_difference_as_percent_of_the_mean_size": 54.5, "mean_absolute_difference_in_changes_between_members_as_percent_of_their_mean_size": 116.1}}}, {"quantity": "the energy of the whole removal from this site, in eV", "methods_and_checks": ["A model of a step in thermal atomic layer etching. Materials and reagents are varied systematically, so this pair needn't be a known or workable etch. Each value is the energy of its equation's right side less the left, so a large positive one is a very unfavourable step. What isn't in square brackets is a gas. Each gas is the one written molecule, though some would condense or form dimers, as those of Al and Ga do strongly. Plane-wave PAW DFT, with no zero-point terms. Learned potentials proposed the structures, r²SCAN+rVV10 converged them, and any other method is a single point on those. RPBE has no dispersion term, so can put a state that dispersion binds, as it does a large adsorbed molecule, far too high. This sort of step hasn't been checked against measurements on surfaces. With two or more ligands on the atom, one search alone can miss a far lower form. "], "members": [{"member": "α-AlF₃(01-12) at its fivefold site", "note": "[surface] + 2 N₂H₄ → [vacancy] + AlF₃(N₂H₄)₂. In r²SCAN+rVV10 the vacancy can heal by 0.7 eV.", "r²SCAN+rVV10": 2.66, "HSE06-D3(BJ)": 2.42, "rev-vdW-DF2": 2.07, "RPBE": 1.12, "ωB97M-V": 2.61}, {"member": "α-AlF₃(01-12) at its sixfold site", "note": "[surface] + 2 N₂H₄ → [vacancy] + AlF₃(N₂H₄)₂. In r²SCAN+rVV10 the vacancy can heal by 0.8 eV.", "r²SCAN+rVV10": 2.73, "HSE06-D3(BJ)": 2.49, "rev-vdW-DF2": 2.13, "RPBE": 1.2, "ωB97M-V": 2.67}, {"member": "α-AlF₃(01-12) with one added AlF₃ unit", "note": "[surface] + 2 N₂H₄ → [vacancy] + AlF₃(N₂H₄)₂.", "r²SCAN+rVV10": 0.48, "HSE06-D3(BJ)": 0.38, "rev-vdW-DF2": 0.16, "RPBE": -0.3, "ωB97M-V": 0.47}], "agreement": {"margin": 0.03, "all methods but RPBE": {"on_each_member's_sign": {"agree": 3, "disagree": 0}, "on_each_pair's_order": {"agree": 3, "disagree": 0}}, "all methods": {"on_each_member's_sign": {"agree": 2, "disagree": 1}, "on_each_pair's_order": {"agree": 3, "disagree": 0}}, "HSE06-D3(BJ) against r²SCAN+rVV10": {"on_each_member's_sign": {"agree": 3, "disagree": 0}, "on_each_pair's_order": {"agree": 3, "disagree": 0}, "mean_difference": -0.193, "mean_absolute_difference_as_percent_of_the_mean_size": 9.9, "mean_absolute_difference_in_changes_between_members_as_percent_of_their_mean_size": 6.2}, "rev-vdW-DF2 against r²SCAN+rVV10": {"on_each_member's_sign": {"agree": 3, "disagree": 0}, "on_each_pair's_order": {"agree": 3, "disagree": 0}, "mean_difference": -0.503, "mean_absolute_difference_as_percent_of_the_mean_size": 25.7, "mean_absolute_difference_in_changes_between_members_as_percent_of_their_mean_size": 12.4}, "ωB97M-V against r²SCAN+rVV10": {"on_each_member's_sign": {"agree": 3, "disagree": 0}, "on_each_pair's_order": {"agree": 3, "disagree": 0}, "mean_difference": -0.04, "mean_absolute_difference_as_percent_of_the_mean_size": 2.0, "mean_absolute_difference_in_changes_between_members_as_percent_of_their_mean_size": 2.2}, "RPBE against r²SCAN+rVV10": {"on_each_member's_sign": {"agree": 2, "disagree": 1}, "on_each_pair's_order": {"agree": 3, "disagree": 0}, "mean_difference": -1.28, "mean_absolute_difference_as_percent_of_the_mean_size": 65.6, "mean_absolute_difference_in_changes_between_members_as_percent_of_their_mean_size": 33.8}}}]}